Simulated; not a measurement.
{"property": "ideal tensile strength", "host": "CoAl", "host_structure": "B2", "load": "tension along [2 2 1]", "series": ["Ideal strengths of B2 CoAl", "The ideal strength of B2 crystals in tension along [2 2 1]"], "definition": "The crystal is stretched along [2 2 1], which is z, with its atoms and the other five stresses relaxed. The x axis is along [1 -1 0]. The ideal strength is the first peak of the true stress against the engineering strain, along a path that keeps the cell's periodicity and the symmetry that the load leaves. It is an upper bound for a crystal with no defects, and real ones usually fail far below it.", "method": "r²SCAN, PBEsol and RPBE each relaxed the crystal and followed its own path, in VASP 6.6.1 (a patched build), in a cell of 2 atoms with 6,750 k-points and Methfessel–Paxton smearing of 0.2 eV. All values are from plane waves to 600 eV and the PAW datasets Co_sv_GW and Al. Stresses were corrected for the basis's Pulay stress. An optimiser of ours relaxed whatever the load's symmetry leaves free, until what was left should change the stress by about 1% or 0.02 GPa, though a point, even the peak, can be some 6% high where the crystal is about to give way. The highest point was then nudged, within that symmetry, and relaxed again more tightly. A fall of under 2% or 0.12 GPa isn't counted as a peak. The peak is the highest calculated point, so its strain can be off by half a step, and its stress can be about 2% low. The runs had no spin. r²SCAN's path was tested near its highest stress, and further back if it was unstable there. The test took the phonons by finite displacements (Phonopy), at the 8 wavevectors of a supercell of 16 atoms with 432 k-points, and long waves in every direction from the elastic constants under that stress. It misses instabilities at other wavevectors, and any that has healed by that strain. Wavevectors are in the conventional cell's reciprocal vectors. There is no spin–orbit coupling, zero-point motion or temperature.", "known_errors": "On the cases calculated so far, the main method missed its check against published measurements, most of them taken from abstracts or at second hand: the limit in tension should be at least the strength of the best whiskers, nanowires and sheets, and was 2.4 times that at the median of 31 axes. But it was over 10% below in 5, mostly fcc metals along [1 1 0], whose measurements are themselves doubtful. Over all, the order was right in 84% of the pairs whose measurements differ by over 30%. In a sample of cases, a finer k-mesh with less smearing moved most peaks by under 1%, but several metals' by up to 7%. Where a curve pauses, the mesh can also decide whether that pause counts as the first peak, and so change the value severalfold. Single points in a second code, our DFT code, on the same structures gave most peak stresses within 2%, and all over 1 GPa within 6%. A metal's first slope is less certain than its peak. ", "doubts": ["Some of these results are doubtful; see the notes after them."], "peak_stress_GPa": {"r2SCAN": 34.5, "PBEsol": 30.6, "RPBE": 26.7}, "agreement": "The methods span 7.8 GPa, or 25% of their mean size.", "strain_at_the_peak_percent": {"r2SCAN": 25.0, "PBEsol": 22.5, "RPBE": 22.5}, "how_the_path_ends": {"r2SCAN, PBEsol and RPBE": "The stress passes through a smooth peak."}, "earlier_instability": "In r²SCAN the path becomes unstable at about 17.0% strain and 32.8 GPa, which is 95% of its highest stress, by a long elastic wave that runs along about (1, 0, 0) in x, y and z and moves the atoms along (0, -0.4, -0.9). Beyond that the crystal would leave this path. It may fail there, or turn into a less symmetric form that carries more, which wasn't followed.", "peak_stress_over_modulus_under_this_load_r2SCAN": 0.093, "unstrained_crystal": {"space_group": "Pm-3m (221)", "conventional_cell_to_which_the_indices_refer": {"r2SCAN": {"a_ang": 2.82}, "PBEsol": {"a_ang": 2.824}, "RPBE": {"a_ang": 2.873}}, "modulus_under_this_load_from_the_elastic_constants_r2SCAN_GPa": 372, "the_same_from_a_parabola_through_the_path's_first_three_points_r2SCAN_GPa": 371, "structure_r2SCAN": {"cell_ang": [[1.994, 0.665, 1.88], [-1.994, 0.665, 1.88], [0.0, -2.659, 0.94]], "atoms_ang": ["Co 0.000 0.000 0.000", "Al 0.000 -0.665 2.350"]}}, "path_r2SCAN": {"columns": ["strain_percent", "stress_GPa", "energy_meV_per_atom", "volume_change_percent", "strain_along_x_percent", "strain_along_y_percent", "the_Co–Al_bond_that_stretches_most_ang"], "rows": ["0.0 | 0.0 | 0.0 | 0.0 | 0.0 | 0.0 | 2.442", "1.0 | 3.6 | 1.2 | 0.6 | -0.1 | -0.3 | 2.464", "2.5 | 8.57 | 7.5 | 1.6 | -0.3 | -0.6 | 2.497", "5.0 | 15.7 | 28.4 | 3.2 | -0.6 | -1.2 | 2.553", "7.5 | 21.4 | 60.2 | 4.8 | -0.8 | -1.7 | 2.611", "10.0 | 25.8 | 100.2 | 6.3 | -1.1 | -2.2 | 2.669", "12.5 | 29.1 | 146.5 | 8.0 | -1.3 | -2.8 | 2.73", "15.0 | 31.5 | 197.1 | 9.4 | -1.7 | -3.3 | 2.79", "17.5 | 33.1 | 250.6 | 11.0 | -1.8 | -3.8 | 2.852", "20.0 | 34.0 | 305.7 | 12.2 | -2.3 | -4.4 | 2.914", "22.5 | 34.4 | 361.3 | 13.6 | -2.4 | -4.9 | 2.976", "25.0 | 34.5 | 416.8 | 15.0 | -2.6 | -5.5 | 3.038", "27.5 | 34.2 | 471.7 | 16.3 | -2.8 | -6.2 | 3.101", "30.0 | 33.6 | 525.3 | 17.4 | -3.0 | -6.9 | 3.164"]}, "tests_of_stability_r2SCAN": {"columns": ["strain_percent", "lowest_phonon", "stiffness_of_the_softest_long_wave_GPa"], "rows": ["12.5 | 4.42 THz at q = (0.5, 0.5, 0) | 17.9", "15.0 | 3.81 THz at q = (0, 0.5, 0.5) | 7.6", "17.5 | 2.89 THz at q = (0, 0.5, 0.5) | -2.2", "20.0 | 1.70 THz at q = (0, 0.5, 0.5) | -11.5"]}, "path_PBEsol_strain_percent_and_stress_GPa": "0.0 -0.01; 1.0 3.28; 2.5 7.84; 5.0 14.3; 7.5 19.5; 10.0 23.5; 12.5 26.5; 15.0 28.5; 17.5 29.7; 20.0 30.3; 22.5 30.6; 25.0 30.5; 27.5 30.1; 30.0 29.2", "path_RPBE_strain_percent_and_stress_GPa": "0.0 0.05; 1.0 2.9; 2.5 6.93; 5.0 12.6; 7.5 17.2; 10.0 20.7; 12.5 23.2; 15.0 25.0; 17.5 26.0; 20.0 26.5; 22.5 26.7; 25.0 26.6; 27.5 26.3; 30.0 25.6", "at_the_highest_stress_r2SCAN": {"space_group": "C2/m (12)", "stresses_xx_yy_zz_yz_xz_xy_GPa_tension_positive": [0.0, 0.01, 34.5, 0.03, 0.0, 0.0], "bonds_in_the_cell_with_their_lengths_unstrained_and_here_ang": ["2 Co–Al: 2.44 to 3.04", "2 Co–Co: 2.82 to 3.09", "2 Al–Al: 2.82 to 3.09", "2 Co–Al: 2.44 to 2.51", "1 Co–Co: 2.82 to 2.84", "1 Al–Al: 2.82 to 2.84", "4 Co–Al: 2.44 to 2.40"], "structure": {"cell_ang": [[1.941, 0.628, 2.314], [-1.941, 0.628, 2.314], [0.0, -2.512, 1.317]], "atoms_ang": ["Co 0.000 0.000 0.000", "Al 0.000 -0.628 2.973"]}}, "notes_on_the_results": {"doubts": ["At the highest stress, r²SCAN has a state with moments of up to 0.66 μB that is 27.4 meV an atom lower. On the same structure its stress is about 31.5 GPa, against 34.5 without spin.", "That order isn't included."]}, "run_times": ["r²SCAN relaxation of the crystal, in VASP (2 atoms): 185 s on 16 vCPUs (Intel Xeon).", "r²SCAN relaxations along the path, in VASP, 2 runs (2 atoms): 779 to 1,385 s each on 16 vCPUs (AMD EPYC, Intel Xeon).", "r²SCAN single point at the peak, and a trial of moments, in VASP (2 atoms): 357 s on 16 vCPUs (AMD EPYC).", "r²SCAN phonons and stiffness of the unstrained crystal, in VASP (32 atoms): 1,684 s on 32 vCPUs (AMD EPYC).", "r²SCAN phonons and stiffness of the strained crystal, in VASP, 4 runs (16 atoms): 2,792 to 3,710 s each on 32 vCPUs (AMD EPYC).", "PBEsol relaxation of the crystal, in VASP (2 atoms): 27 s on 16 vCPUs (Intel Xeon).", "PBEsol relaxations along the path, in VASP (2 atoms): 746 s on 16 vCPUs (Intel Xeon).", "RPBE relaxation of the crystal, in VASP (2 atoms): 32 s on 16 vCPUs (Intel Xeon).", "RPBE relaxations along the path, in VASP (2 atoms): 731 s on 16 vCPUs (Intel Xeon)."]}